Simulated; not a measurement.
{"series": "Paramagnetic pairs with N on a site of O in monoclinic ZrO₂, at the charge +1", "what_changes": "its partner (a small v is a vacancy)", "about": "These values are gathered from the members' own records, and the series may have further members that aren't given here. A pair of members is compared in the methods that have both. The methods disagree on it if two put it in opposite orders, each by more than any stated margin, and it's otherwise too close to tell if one is within that margin. Signs are counted likewise. A percentage is null where the mean size is within the margin. Agreement between methods doesn't show that they're right.", "quantities": [{"quantity": "the principal hyperfine coupling of ¹⁷O, for the shell and along the axis where it's largest in HSE06, in MHz", "methods_and_checks": ["These are calculated by DFT in VASP, in HSE06, a dielectric-dependent PBE0, r²SCAN and PBEsol, all at HSE06's static structure, with no spin–orbit coupling. Even in the hybrids, a small isotropic part can be off by tens of per cent or more for that reason, as each record's tests on radicals show. Each cell has one k-point. For the same spin density a coupling goes as 1/S. Against measured couplings, HSE06's median error in size was 7% for nuclei other than transition-metal guests' own, which passed our check, and 39% for those, which missed it: d³ and d⁵ ions were too small, and the d⁷ and d⁸ ions of Co, Ni and Cu too large."], "members": [{"member": "Al_Zr, S = 1/2", "note": "on site 2 of O's 2 kinds (3 Zr at a mean 2.09 Å in the crystal); a small coupling of Zr is rough; never the lowest charge", "HSE06": -62.9, "DD-PBE0": -62.0, "r²SCAN": -72.3, "PBEsol": -56.3}, {"member": "Ca_Zr, S = 1", "note": "on site 2 of O's 2 kinds (3 Zr at a mean 2.09 Å in the crystal); a small coupling of Zr is rough", "HSE06": -62.9, "DD-PBE0": -59.5, "PBEsol": -43.1}, {"member": "Cl_O, S = 1/2", "note": "on site 2 of O's 2 kinds (3 Zr at a mean 2.09 Å in the crystal) and site 2 of O's 2 kinds (3 Zr at a mean 2.09 Å in the crystal); a small coupling of Zr is rough; never the lowest charge", "HSE06": -30.3, "DD-PBE0": -30.5, "r²SCAN": -34.4, "PBEsol": -32.7}, {"member": "F_O, S = 1/2", "note": "on site 2 of O's 2 kinds (3 Zr at a mean 2.09 Å in the crystal) and site 2 of O's 2 kinds (3 Zr at a mean 2.09 Å in the crystal); a small coupling of Zr is rough; never the lowest charge", "HSE06": -27.0, "DD-PBE0": -27.1, "r²SCAN": -30.8, "PBEsol": -29.1}, {"member": "Ga_Zr, S = 1/2", "note": "on site 2 of O's 2 kinds (3 Zr at a mean 2.09 Å in the crystal); a small coupling of Zr is rough; never the lowest charge", "HSE06": -69.1, "DD-PBE0": -68.0, "r²SCAN": -78.5, "PBEsol": -61.6}, {"member": "H_i, S = 1/2", "note": "on site 2 of O's 2 kinds (3 Zr at a mean 2.09 Å in the crystal); a small coupling of Zr is rough; never the lowest charge", "HSE06": -48.9, "DD-PBE0": -49.0, "r²SCAN": -55.7, "PBEsol": -51.3}, {"member": "La_Zr, S = 1/2", "note": "on site 2 of O's 2 kinds (3 Zr at a mean 2.09 Å in the crystal); a small coupling of Zr is rough", "HSE06": -60.6, "DD-PBE0": -59.9, "r²SCAN": -70.5, "PBEsol": -55.3}, {"member": "N_O, S = 1/2", "note": "on site 2 of O's 2 kinds (3 Zr at a mean 2.09 Å in the crystal) and site 2 of O's 2 kinds (3 Zr at a mean 2.09 Å in the crystal); a small coupling of Zr is rough", "HSE06": -12.2, "DD-PBE0": -12.2, "r²SCAN": -13.9, "PBEsol": -12.4}, {"member": "Nb_Zr, S = 1/2", "note": "on site 2 of O's 2 kinds (3 Zr at a mean 2.09 Å in the crystal); a small coupling of Zr is rough; never the lowest charge", "HSE06": -37.2, "DD-PBE0": -37.0, "r²SCAN": -41.6, "PBEsol": -36.9}, {"member": "Sc_Zr, S = 1/2", "note": "on site 2 of O's 2 kinds (3 Zr at a mean 2.09 Å in the crystal); a small coupling of Zr is rough", "HSE06": -55.9, "DD-PBE0": -55.3, "r²SCAN": -66.2, "PBEsol": -51.6}, {"member": "Ta_Zr, S = 1/2", "note": "on site 2 of O's 2 kinds (3 Zr at a mean 2.09 Å in the crystal); a small coupling of Zr is rough; never the lowest charge", "HSE06": -34.9, "DD-PBE0": -34.7, "r²SCAN": -39.4, "PBEsol": -35.3}, {"member": "Y_Zr, S = 1/2", "note": "on site 2 of O's 2 kinds (3 Zr at a mean 2.09 Å in the crystal); a small coupling of Zr is rough", "HSE06": -59.9, "DD-PBE0": -59.2, "r²SCAN": -69.9, "PBEsol": -54.7}]}, {"quantity": "the principal hyperfine coupling of ⁹¹Zr, for the shell and along the axis where it's largest in HSE06, in MHz", "methods_and_checks": ["These are calculated by DFT in VASP, in HSE06, a dielectric-dependent PBE0, r²SCAN and PBEsol, all at HSE06's static structure, with no spin–orbit coupling. Even in the hybrids, a small isotropic part can be off by tens of per cent or more for that reason, as each record's tests on radicals show. Each cell has one k-point. For the same spin density a coupling goes as 1/S. Against measured couplings, HSE06's median error in size was 7% for nuclei other than transition-metal guests' own, which passed our check, and 39% for those, which missed it: d³ and d⁵ ions were too small, and the d⁷ and d⁸ ions of Co, Ni and Cu too large."], "members": [{"member": "Al_Zr, S = 1/2", "note": "on site 2 of O's 2 kinds (3 Zr at a mean 2.09 Å in the crystal); a small coupling of Zr is rough; never the lowest charge", "HSE06": -13.1, "DD-PBE0": -13.1, "r²SCAN": -12.6, "PBEsol": -14.3}, {"member": "Ca_Zr, S = 1", "note": "on site 2 of O's 2 kinds (3 Zr at a mean 2.09 Å in the crystal); a small coupling of Zr is rough", "HSE06": -21.9, "DD-PBE0": -21.9, "r²SCAN": -20.4, "PBEsol": -21.4}, {"member": "Cl_O, S = 1/2", "note": "on site 2 of O's 2 kinds (3 Zr at a mean 2.09 Å in the crystal) and site 2 of O's 2 kinds (3 Zr at a mean 2.09 Å in the crystal); a small coupling of Zr is rough; never the lowest charge", "HSE06": 15.2, "DD-PBE0": 14.8, "r²SCAN": 16.4, "PBEsol": 12.6}, {"member": "F_O, S = 1/2", "note": "on site 2 of O's 2 kinds (3 Zr at a mean 2.09 Å in the crystal) and site 2 of O's 2 kinds (3 Zr at a mean 2.09 Å in the crystal); a small coupling of Zr is rough; never the lowest charge", "HSE06": 16.4, "DD-PBE0": 15.4, "r²SCAN": 16.3, "PBEsol": 13.8}, {"member": "Ga_Zr, S = 1/2", "note": "on site 2 of O's 2 kinds (3 Zr at a mean 2.09 Å in the crystal); a small coupling of Zr is rough; never the lowest charge", "HSE06": -12.7, "DD-PBE0": -12.9, "r²SCAN": -12.3, "PBEsol": -13.6}, {"member": "H_i, S = 1/2", "note": "on site 2 of O's 2 kinds (3 Zr at a mean 2.09 Å in the crystal); a small coupling of Zr is rough; never the lowest charge", "HSE06": -14.3, "DD-PBE0": -13.6, "r²SCAN": -12.7, "PBEsol": -9.3}, {"member": "La_Zr, S = 1/2", "note": "on site 2 of O's 2 kinds (3 Zr at a mean 2.09 Å in the crystal); a small coupling of Zr is rough", "HSE06": -22.0, "DD-PBE0": -21.4, "r²SCAN": -20.9, "PBEsol": -24.0}, {"member": "N_O, S = 1/2", "note": "on site 2 of O's 2 kinds (3 Zr at a mean 2.09 Å in the crystal) and site 2 of O's 2 kinds (3 Zr at a mean 2.09 Å in the crystal); a small coupling of Zr is rough", "HSE06": -73.4, "DD-PBE0": -72.3, "r²SCAN": -66.7, "PBEsol": -73.2}, {"member": "Nb_Zr, S = 1/2", "note": "on site 2 of O's 2 kinds (3 Zr at a mean 2.09 Å in the crystal); a small coupling of Zr is rough; never the lowest charge", "HSE06": 12.9, "DD-PBE0": 12.6, "r²SCAN": 13.7, "PBEsol": 10.6}, {"member": "Sc_Zr, S = 1/2", "note": "on site 2 of O's 2 kinds (3 Zr at a mean 2.09 Å in the crystal); a small coupling of Zr is rough", "HSE06": -23.9, "DD-PBE0": -24.3, "r²SCAN": -23.5, "PBEsol": -27.5}, {"member": "Ta_Zr, S = 1/2", "note": "on site 2 of O's 2 kinds (3 Zr at a mean 2.09 Å in the crystal); a small coupling of Zr is rough; never the lowest charge", "HSE06": 14.0, "DD-PBE0": 13.6, "r²SCAN": 14.6, "PBEsol": 11.5}, {"member": "Y_Zr, S = 1/2", "note": "on site 2 of O's 2 kinds (3 Zr at a mean 2.09 Å in the crystal); a small coupling of Zr is rough", "HSE06": -22.0, "DD-PBE0": -22.6, "r²SCAN": -21.8, "PBEsol": -25.3}], "agreement": {"margin": 1.0, "all methods": {"on_each_member's_sign": {"agree": 12, "disagree": 0}, "on_each_pair's_order": {"agree": 58, "disagree": 2, "too_close_to_tell": 6}}, "DD-PBE0 against HSE06": {"on_each_member's_sign": {"agree": 12, "disagree": 0}, "on_each_pair's_order": {"agree": 58, "disagree": 0, "too_close_to_tell": 8}, "mean_difference": -0.075, "mean_absolute_difference_as_percent_of_the_mean_size": 2.2, "mean_absolute_difference_in_changes_between_members_as_percent_of_their_mean_size": 2.5}, "r²SCAN against HSE06": {"on_each_member's_sign": {"agree": 12, "disagree": 0}, "on_each_pair's_order": {"agree": 58, "disagree": 0, "too_close_to_tell": 8}, "mean_difference": 1.24, "mean_absolute_difference_as_percent_of_the_mean_size": 5.8, "mean_absolute_difference_in_changes_between_members_as_percent_of_their_mean_size": 5.6}, "PBEsol against HSE06": {"on_each_member's_sign": {"agree": 12, "disagree": 0}, "on_each_pair's_order": {"agree": 59, "disagree": 2, "too_close_to_tell": 5}, "mean_difference": -1.27, "mean_absolute_difference_as_percent_of_the_mean_size": 10.2, "mean_absolute_difference_in_changes_between_members_as_percent_of_their_mean_size": 9.0}}}]}